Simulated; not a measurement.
{"formula": "Ca5GaCl5", "space_group": "C2/m", "property": "band gap", "method": {"name": "HSE06, without phonons or spin–orbit coupling, but for the values that name the coupling", "program": "dft", "known_error": "In our tests on 150 semiconductors to which it gave 1 to 4 eV, HSE06 missed the measured gap by 0.3 eV on average, and was up to about 1 eV too narrow in ionic ones."}, "notes": ["Coordinates of k are in the reciprocal axes of the conventional cell."], "values": {"band_gap_eV": 1.02, "gap_type": "indirect", "valence_top_at": "zone-boundary point k = (1, 0, −0.5)", "conduction_bottom_at": "zone-boundary point k = (1, 0, 0)", "least_direct_gap_eV": 1.08, "least_direct_gap_at": "zone-boundary point k = (1, 0, 0)", "band_gap_with_spin_orbit_eV": 1.02}, "structure": {"cell": {"a": 13.588, "b": 5.68, "c": 8.299, "beta": 107.79}, "sites": [["Ca", "2a", 0, 0, 0], ["Ca", "4i", 0.3489, 0, 0.6826], ["Ca", "4i", 0.3496, 0, 0.1675], ["Ga", "2b", 0, 0.5, 0], ["Cl", "2d", 0, 0.5, 0.5], ["Cl", "4i", 0.1833, 0, 0.8371], ["Cl", "4i", 0.2012, 0, 0.3526]], "relaxed_in": "r²SCAN+rVV10", "starting_structure": "a guess, made by putting other elements into a known structure and scaling its cell"}, "ground_state": {"method": "r²SCAN+rVV10", "program": "dft", "energy_above_hull_meV_per_atom": 54, "band_gap_eV": 0.63, "magnetic_order": "none"}, "notes_on_the_results": {"notes": ["Spin–orbit coupling doesn't change the gap in r²SCAN on this structure, and so is taken not to change HSE06's."]}, "run_times": {"this_property": ["HSE06 single point with band energies (11 atoms, 50 k-points, bands at 5 k-points): 17 s on 16 vCPUs (Intel Xeon).", "r²SCAN single point, 2 runs (11 atoms): 13 s (36 k-points) and 14 s (135 k-points) on 4 vCPUs (Intel Xeon).", "r²SCAN single point with band energies (11 atoms, 72 k-points, bands at 139 k-points): 14 s on 16 vCPUs (Intel Xeon).", "r²SCAN single point with band energies, 2 runs (11 atoms, 72 k-points): 16 s (bands at 20 k-points) and 28 s (bands at 33 k-points) on 4 vCPUs (Intel Xeon).", "r²SCAN+SOC single point with band energies (11 atoms, 50 k-points, with a search for the band edges over many further k-points): 21 s on 16 vCPUs (Intel Xeon).", "Together these used 19 vCPU-minutes.", "Of these, the runs added for a study of the band edges with spin–orbit coupling (methods run: r²SCAN, r²SCAN+SOC) used 14 vCPU-minutes.", "A calculation may also rest on runs that weren't added for it."]}}